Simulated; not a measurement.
{"property": "segregation of a dopant, solute or vacancy to a planar fault", "host": "GaSb", "host_structure": "zinc-blende", "fault": "intrinsic stacking fault on (1 1 1)", "guest": "Sb on a site of Ga, neutral", "series": ["Guests on sites of Ga at the intrinsic stacking fault on (1 1 1) in zinc-blende GaSb"], "definition": "A segregation energy is that of the cell with the guest at a site, less that with it at the reference, 13.7 Å from the fault's middle. A negative one means that the fault binds the guest. The record is for this charge alone, which needn't be the stable one.", "method": "r²SCAN, with plane waves and PAW, in a fixed periodic cell of 192 sites, in which the faults lie 28 Å apart and the guest 15.0 Å from its images. The learned potential PET-MAD, which knows no charge, relaxed 20 starts, with the guest or its neighbours pushed off each site. r²SCAN relaxed every atom, from each ideal site, and from six pushes of the guest or a neighbour, shaken and without symmetry. The plane waves faded out smoothly about a cutoff of 360 eV, with Gaussian smearing of 0.01 eV, and energies are taken to zero width. The k-mesh was 2×2×1, shifted off Γ. The DFT code's search for lower electronic states ran on each final structure, and included magnetic ones. HSE06 and PBEsol repeated the main sites as single points on r²SCAN's structures, at 300 and 300 eV. The structures were scaled by 0.997 for PBEsol, which brings the pure host to that functional's own volume. There is no spin–orbit coupling, and no vibration or temperature. Neighbours are listed out to 3.24 Å, or to 1.22 times the nearest one's distance if that is more.", "known_errors": "No segregation energy has been checked against a measurement. Wider or longer cells moved ten guests' energies by 0.003 eV (3%) on average, and at most by 0.019. A search with about three times the starts, and harder shakes, changed one of 32 cases drawn at random by over 0.01 eV: an interstitial H, by 0.08. None of those guests had a lone pair.", "segregation_energy_on_the_site_nearest_the_fault's_middle_eV": {"r2SCAN": -0.22, "HSE06": -0.204, "PBEsol": -0.213}, "agreement": "The methods agree on the sign. They span 0.016, or 8% of their mean size.", "sites": [{"height_ang": 0.45, "segregation_energy_eV": {"r2SCAN": -0.22, "HSE06": -0.204, "PBEsol": -0.213}, "r2SCAN": {"without_the_guest": {"stacking": "hexagonal", "neighbours_ang": "3 Sb at 2.658, 1 Sb at 2.669", "bader_charge_e": 0.38}, "neighbours_ang": "3 Sb at 2.947, 1 Sb at 2.950", "move_off_the_site_ang": 0.04, "bader_charge_e": 0.18, "gap_on_a_mesh_that_misses_the_band_edges_eV": 0.47}}, {"height_ang": -3.12, "segregation_energy_eV": {"r2SCAN": -0.037, "HSE06": -0.036, "PBEsol": -0.032}, "r2SCAN": {"without_the_guest": {"stacking": "hexagonal", "neighbours_ang": "3 Sb at 2.656, 1 Sb at 2.670", "bader_charge_e": 0.38}, "neighbours_ang": "3 Sb at 2.935, 1 Sb at 2.955", "move_off_the_site_ang": 0.0, "bader_charge_e": 0.19, "gap_on_a_mesh_that_misses_the_band_edges_eV": 0.37}}, {"height_ang": 4.0, "segregation_energy_eV": {"r2SCAN": -0.148}, "r2SCAN": {"without_the_guest": {"stacking": "cubic", "neighbours_ang": "4 Sb at 2.656", "bader_charge_e": 0.38}, "neighbours_ang": "1 Sb at 2.927, 3 Sb at 2.950", "move_off_the_site_ang": 0.06, "bader_charge_e": 0.18, "gap_on_a_mesh_that_misses_the_band_edges_eV": 0.46}}, {"height_ang": 11.08, "segregation_energy_eV": {"r2SCAN": -0.015}, "r2SCAN": {"without_the_guest": {"stacking": "cubic", "neighbours_ang": "4 Sb at 2.655", "bader_charge_e": 0.38}, "neighbours_ang": "3 Sb at 2.934, 1 Sb at 2.949", "move_off_the_site_ang": 0.01, "bader_charge_e": 0.18, "gap_on_a_mesh_that_misses_the_band_edges_eV": 0.39}}, {"height_ang": -13.74, "role": "the reference", "stands_at_eV": 0.0, "r2SCAN": {"without_the_guest": {"stacking": "cubic", "neighbours_ang": "4 Sb at 2.655", "bader_charge_e": 0.38}, "neighbours_ang": "3 Sb at 2.934, 1 Sb at 2.954", "move_off_the_site_ang": 0.03, "bader_charge_e": 0.18, "gap_on_a_mesh_that_misses_the_band_edges_eV": 0.37}}], "change_in_the_fault's_energy_for_each_percent_of_those_sites_mJ_per_m2": {"about": "It's an estimate for dilute guests spread at random, with no segregation. One part sums the energies on the 3 atomic planes of Ga nearest the fault, and is uncertain by about 0.4, from the reference alone. The other is from the clean fault's energies in the DFT code under biaxial strains of ±2%, as each per cent changes the lattice by +0.137%, taken as alike along all axes.", "r2SCAN": -3.2, "its_parts": {"from_the_sites": -4.0, "from_the_lattice": 0.8}}, "relaxation_volume_at_the_reference_from_the_cell's_pressure_r2SCAN_ang3": 23.7, "clean_fault_r2SCAN": {"energy_mJ_per_m2": 48.8, "expansion_along_the_normal_ang": 0.031, "volume_for_each_site_ang3": 28.86}, "perfect_crystal_r2SCAN": {"space_group": "F-43m (216)", "unstrained_cell_to_which_the_indices_refer": {"a_ang": 6.132, "b_ang": 6.132, "c_ang": 6.132, "alpha": 90.0, "beta": 90.0, "gamma": 90.0}, "bulk_modulus_at_fixed_shape_and_sites_GPa": 54, "unstrained_gap_eV": 0.42}, "structures_r2SCAN": {"about": "The atoms are those nearest the guest, in Å from it, with z along the fault's normal.", "cell_ang": [[13.009, -7.511, 0.0], [0.0, 15.021, 0.0], [0.0, 0.0, 28.356]], "at_a_height_of_0.45_ang": ["Sb 0.000 0.000 0.000", "Sb -2.415 -1.394 -0.946", "Sb -0.006 2.791 -0.948", "Sb 2.414 -1.401 -0.948", "Sb -0.004 -0.002 2.950", "Sb -0.001 0.000 -4.369", "Ga -2.210 -1.276 -3.581", "Ga -0.002 2.552 -3.581", "Ga 2.208 -1.278 -3.581", "Ga 2.209 3.812 0.046", "Ga 4.406 0.007 0.046", "Ga -2.199 -3.823 0.048", "Ga -4.410 0.007 0.048", "Ga 2.194 -3.828 0.047", "Ga -2.218 3.815 0.047", "Ga -0.002 2.549 3.630", "Ga 2.206 -1.276 3.630", "Ga -2.211 -1.277 3.632"], "at_the_reference": ["Sb 0.000 0.000 0.000", "Sb 2.383 1.376 -1.014", "Sb 0.005 -2.753 -1.015", "Sb -2.382 1.381 -1.015", "Sb 0.005 0.003 2.954", "Ga -2.201 -3.800 -0.019", "Ga -4.391 -0.006 -0.019", "Ga -2.209 -1.275 3.580", "Ga 2.193 3.811 -0.018", "Ga 4.397 -0.007 -0.018", "Ga 2.209 -3.802 -0.018", "Ga -2.188 3.813 -0.018", "Ga 2.218 -1.277 3.581", "Ga 0.003 2.559 3.581", "Ga 0.003 -2.533 -3.641", "Ga -2.192 1.269 -3.641", "Ga 2.196 1.268 -3.640"]}, "run_times": ["r²SCAN relaxation of the perfect crystal, in the DFT code (2 atoms): 9 s on 8 vCPUs (AMD EPYC).", "r²SCAN relaxation of a fault, with single points of it and of the perfect crystal, in the DFT code (16 atoms): 70 s on 16 vCPUs (AMD EPYC).", "a search of a guest's sites and forms on the learned potential PET-MAD (192 atoms): 104 s on 16 vCPUs (AMD EPYC).", "r²SCAN runs of the wide cell without a guest, in the DFT code, 2 runs (192 atoms): 55 to 234 s each on 16 vCPUs (AMD EPYC, AMD EPYC 9755).", "r²SCAN relaxation and single point of a guest at one site, in the DFT code, 35 runs (192 atoms): 544 to 4,292 s each on 16 vCPUs (AMD EPYC, Intel Xeon, Intel Xeon 6975P-C).", "HSE06 single points on r²SCAN's structures, in the DFT code (192 atoms): 75 s on one H100.", "PBEsol search for the perfect crystal's volume, in the DFT code (2 atoms): 5 s on 8 vCPUs (AMD EPYC).", "PBEsol single points on r²SCAN's structures, in the DFT code, 3 runs (192 atoms): 269 to 306 s each on 16 vCPUs (AMD EPYC 9755, Intel Xeon 6975P-C)."]}